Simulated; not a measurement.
{"material": "amorphous As₄₆Si₁₀Se₂₂.₄S₂₁.₆", "family": "chalcogenide glasses", "design": {"Ge": 0, "As": 46, "Sb": 0, "Si": 10, "Ga": 0, "chalcogens": {"Se": 51, "S": 49}}, "nominal_atomic_percent": {"As": 46, "Si": 10, "Se": 22.44, "S": 21.56}, "method": "One small cell of this glass, which a learned potential quenched from the melt. r²SCAN-D3 in the DFT code relaxed the atoms without spin, in a cell whose volume the potential had set, and HSE06 was run on the result. A gap lies between a cell's highest filled and lowest empty levels at Γ. The gap without tail states leaves about four orbitals per hundred atoms out of each band. The formation energy is from the elements' crystals, with no correction. The quench is many orders of magnitude faster than any real melt's, and the glass has no hydrogen or pores, so a deposited film may be denser or lighter. This composition may crystallise or unmix when it is really melted. In tests r²SCAN-D3 lowered the potential's resting cells by 20 to 75 meV/atom, so the potential's structures are approximate.", "check_against_measurements": "None of these values has been checked against measurements.", "atoms_in_the_cell": {"As": 36, "S": 17, "Se": 18, "Si": 8}, "shows_crystalline_order": false, "formation_energy_ev_per_atom": -0.147, "r2scan_gap_ev": 0.68, "r2scan_gap_without_tail_states_ev": 1.705, "hse06_gap_ev": 1.004, "hse06_gap_without_tail_states_ev": 2.191, "relaxation": {"converged": true, "steps": 23, "energy_change_ev": -2.052, "largest_force_left_ev_per_angstrom": 0.052}, "structure_from_the_learned_potential": {"cubic_cell_side_angstrom": 13.239, "positions_angstrom": {"As": [[8.347, 12.784, 3.431], [10.785, 7.064, 12.285], [8.572, 2.819, 3.329], [5.201, 1.548, 7.629], [6.072, 1.28, 5.327], [6.509, 3.581, 4.529], [1.718, 8.41, 3.846], [3.267, 4.063, 5.435], [8.514, 7.593, 5.532], [4.962, 12.838, 0.323], [5.731, 1.944, 0.555], [5.242, 8.037, 11.016], [2.467, 13.055, 5.705], [9.077, 0.078, 1.102], [8.197, 2.383, 0.893], [12.657, 1.434, 7.104], [13.194, 8.518, 2.017], [0.533, 7.201, 5.708], [4.325, 6.015, 6.552], [2.956, 11.538, 3.79], [6.864, 11.054, 6.041], [4.244, 3.52, 1.921], [0.955, 12.086, 2.475], [3.034, 2.856, 7.56], [4.018, 0.563, 3.904], [3.973, 4.863, 8.724], [0.815, 4.77, 5.265], [1.828, 0.621, 0.95], [2.431, 2.106, 2.865], [4.682, 0.108, 11.113], [8.117, 3.947, 6.467], [11.789, 6.865, 9.939], [7.247, 11.804, 0.31], [0.998, 10.388, 0.677], [7.842, 6.356, 3.119], [2.472, 7.556, 7.23]], "S": [[10.882, 4.866, 12.922], [10.742, 1.889, 11.099], [10.622, 4.982, 9.414], [7.734, 6.1, 7.026], [6.543, 12.267, 10.344], [0.257, 3.531, 10.939], [12.034, 10.844, 6.893], [6.766, 8.844, 9.526], [0.645, 0.046, 10.862], [6.049, 8.828, 12.999], [8.584, 11.04, 7.532], [0.127, 9.956, 10.04], [8.8, 8.015, 1.834], [0.746, 7.066, 0.475], [12.196, 11.116, 13.194], [3.887, 9.845, 10.635], [8.631, 7.025, 11.601]], "Se": [[10.323, 0.892, 6.655], [10.587, 11.899, 10.107], [10.097, 11.263, 4.121], [6.671, 5.494, 0.991], [0.356, 0.742, 4.97], [10.279, 8.359, 8.783], [6.774, 11.155, 2.571], [12.305, 3.784, 6.62], [2.781, 4.383, 0.235], [9.743, 4.901, 3.205], [12.873, 1.625, 0.764], [6.719, 3.278, 8.325], [0.083, 4.633, 2.96], [3.291, 6.786, 3.047], [5.597, 2.338, 11.429], [6.45, 8.752, 5.44], [1.878, 6.066, 9.011], [4.818, 11.142, 7.396]], "Si": [[1.734, 5.712, 1.763], [11.38, 3.94, 11.071], [5.528, 10.57, 9.483], [12.567, 11.601, 11.169], [7.603, 7.398, 0.176], [11.571, 10.229, 8.893], [12.783, 1.668, 11.722], [10.21, 11.849, 6.338]]}}, "structure_relaxed_by_dft": {"cubic_cell_side_angstrom": 13.239, "positions_angstrom": {"As": [[8.197, 12.876, 3.48], [10.585, 7.209, 12.34], [8.624, 2.782, 3.547], [5.963, 2.076, 8.31], [6.844, 1.133, 6.336], [6.793, 3.214, 5.23], [2.017, 8.017, 3.659], [4.084, 3.968, 5.42], [8.323, 7.869, 5.018], [5.092, 12.779, 0.317], [5.793, 1.888, 0.577], [4.736, 8.302, 10.986], [2.026, 12.955, 5.843], [9.026, 0.15, 1.206], [8.154, 2.463, 1.101], [12.567, 1.766, 6.874], [0.272, 8.256, 1.828], [0.509, 6.951, 5.307], [4.383, 6.19, 6.449], [2.808, 11.471, 3.994], [6.802, 11.227, 5.991], [4.231, 3.29, 1.934], [0.852, 11.889, 2.566], [3.711, 2.986, 7.625], [3.852, 0.448, 4.288], [4.077, 5.169, 8.738], [0.898, 4.552, 4.871], [1.698, 0.471, 1.123], [2.438, 1.942, 2.98], [4.882, 0.115, 11.11], [8.509, 4.402, 6.658], [11.846, 6.93, 10.125], [7.329, 11.73, 0.343], [1.258, 10.276, 0.728], [7.433, 6.399, 3.153], [2.209, 7.307, 7.055]], "S": [[10.809, 5.017, 12.946], [10.623, 1.935, 11.318], [10.856, 4.988, 9.449], [7.856, 6.532, 6.814], [6.714, 12.236, 10.323], [0.252, 3.419, 11.206], [11.966, 11.226, 7.052], [6.328, 8.785, 9.382], [0.487, 0.015, 10.83], [5.735, 8.769, 12.954], [8.524, 11.158, 7.51], [0.241, 10.011, 9.845], [8.294, 7.811, 1.629], [1.102, 6.965, 0.154], [12.393, 10.724, 13.162], [3.762, 10.381, 10.65], [8.543, 7.37, 11.43]], "Se": [[10.135, 1.177, 6.902], [10.467, 11.516, 10.433], [10.151, 11.671, 4.227], [6.225, 5.201, 0.031], [0.061, 0.708, 4.848], [10.586, 8.203, 8.507], [6.846, 11.073, 2.632], [12.048, 3.947, 5.928], [2.767, 3.839, 0.099], [9.418, 5.029, 3.389], [12.646, 1.256, 0.881], [7.316, 4.053, 8.742], [13.184, 4.704, 2.635], [3.401, 6.278, 2.797], [5.824, 2.341, 11.469], [6.238, 8.923, 5.586], [1.644, 5.611, 8.64], [4.799, 11.461, 7.364]], "Si": [[1.767, 5.402, 1.431], [11.391, 3.939, 11.208], [5.483, 10.718, 9.427], [12.616, 11.449, 11.188], [7.211, 7.142, 13.119], [11.564, 10.21, 8.903], [12.666, 1.563, 11.877], [10.123, 12.16, 6.454]]}}, "run_times": ["a learned potential's quench at 0.5 K/ps in LAMMPS, 4 melts to a run, 4 runs (399 to 401 atoms): 4,783 to 6,299 s each on 4 vCPUs (AMD EPYC).", "a learned potential's quench of 6 small cells in LAMMPS (79 atoms): 296 s on 4 vCPUs (AMD EPYC).", "r²SCAN-D3 relaxation, 6 runs (79 to 82 atoms): 104 to 1,209 s each on 16 vCPUs (Intel Xeon).", "r²SCAN-D3 single point, 6 runs (79 to 82 atoms): 9 to 30 s each on 16 vCPUs (AMD EPYC, Intel Xeon).", "HSE06 single point, 6 runs (79 to 82 atoms): 37 to 75 s each on 16 vCPUs (Intel Xeon)."]}